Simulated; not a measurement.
{"formula": "La2MnIn8", "space_group": "P4/mmm", "property": "magnetic ground state among collinear orders", "method": {"name": "r²SCAN", "program": "dft", "known_error": "On metals of V to Ni other than oxides and halides in our tests, it told rightly whether a magnet has a net moment or is an antiferromagnet in 82 of 96, made strong magnets' net moments 14% too large on average, and gave moments to 13 of 22 that have no magnetic order. Its competing phases and elements may have used any of our builds. Put on one zero, their energies agreed within 0.13 meV per atom in nine of ten, but about one magnetic run in fifty ended in another state."}, "notes": ["The moments are spins alone, and a site's is that within a sphere whose radius is about 0.4 of its atom's shortest bond.", "A label such as In3 counts that element's sites, in the structure's order.", "Plain r²SCAN's moments in the antiferromagnetic metals that we tested were about right where the measured ones are large, but 1 to 2 μB too high where those are about 2 μB or less. Plain r²SCAN also gives moments, small or large, to many metals that have no magnetic order."], "caution": "Some of these results are doubtful; see the notes after them.", "values": {"magnetic_order": "antiferromagnetic", "kind_of_order_is_decided_in_this_method": true, "net_moment_μB_per_formula_unit": 0.0, "site_moments_μB": {"Mn": [3.84, -3.84], "In3": [0.03, -0.03]}, "list_of_orders": [{"order": "the ground state's order (spins opposed in none of the Mn–Mn pairs at 4.80 Å and all at 12.43 Å)", "energy_meV_per_magnetic_atom": -4.0}, {"order": "spins opposed in 1/4 of the Mn–Mn pairs at 4.80 Å and none at 12.43 Å", "energy_meV_per_magnetic_atom": -2.6}, {"order": "parallel spins", "energy_meV_per_magnetic_atom": 0}, {"order": "spins opposed in all of the Mn–Mn pairs at 4.80 Å and none at 12.43 Å", "energy_meV_per_magnetic_atom": 17.7}]}, "structure": {"cell": {"a": 4.792, "c": 12.436}, "sites": [["La", "2g", 0, 0, 0.3077], ["Mn", "1a", 0, 0, 0], ["In", "2e", 0, 0.5, 0.5], ["In", "2h", 0.5, 0.5, 0.3092], ["In", "4i", 0, 0.5, 0.122]], "relaxed_in": "r²SCAN", "starting_structure": "a guess, made by putting other elements into a known structure and scaling its cell"}, "ground_state": {"method": "r²SCAN", "program": "dft", "energy_above_hull_meV_per_atom": 0}, "notes_on_the_results": {"notes": ["By their coarse meshes of k-points, the list's energies can be several meV off.", "Spins are parallel out to 10.72 Å, and opposed in all of the Mn–Mn pairs at 12.44 Å and in all at 13.33 Å. The spins form alternating (001) layers, 12.4 Å apart.", "This is the lowest state found from seven collinear starts. The list's distances and energies, per Mn, are from rougher runs with fewer k-points, on the structure relaxed from parallel spins. With the two compared states relaxed and with the full k-points, this state lies 38 meV per Mn below parallel spins. The list leaves out further states, from +21 up."]}}